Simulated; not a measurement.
{"material": "P-4m2 AlInP₂(001) [zincblende (100)] on Pnma YCuS₂(100)", "family": "junctions of semiconductors and insulators", "design": {"substrate": "YCuS2", "film": "AlInP2", "fit": 1}, "method": "One abrupt interface between two stoichiometric slabs in vacuum, at 0 K, with the film strained to the substrate. Indices are on the axes of each space group's standard setting. Each crystal was relaxed beforehand in r²SCAN+rVV10 in VASP. The learned potential PET-MAD ranked its faces and endings, and with D3 chose the arrangement, and but for magnetic metals and some other magnets set the film's thinning and inner displacements and each slab's far face, which DFT holds as they are. r²SCAN+rVV10 in our DFT code (PAW, 480 eV, dipole correction) relaxed up to 6 Å on each side of the interface, and the same atoms of each slab alone, for up to three pairs of endings. The values are those of the pair with the highest work of separation less the cost of its two cuts, which is the potential's less what the bare slabs gain in DFT. Band edges are those of the unstrained bulk crystals in HSE06, plus any spin–orbit shift from r²SCAN in VASP, lined up by the atoms' potentials in each slab's middle, and followed to the interface along any field there.", "check_against_measurements": {"summary": "The valence offsets were compared with published measurements on 103 pairs, whatever face was measured, and the conduction offsets on 40, many of them derived from measured gaps. They were 0.91 and 0.93 eV off (root mean square). Half of the valence offsets were within 0.38 eV, but 19 missed by over 1 eV, and the worst by 3.9 eV. Sorted afterwards, those with a face that is said to be made neutral by a partly filled plane, or with a warning of a field, did no better than predicting no change, and those with a gap of over 6 eV were about 1.2 eV off. The work and the dipole are unchecked. About a fifth of the library was added after this comparison: most of its magnets, ordered alloys and semimetals, every crystal of over 24 atoms, and those with Pr, Nd or a noble gas.", "properties": {"valence offset": {"bar": "missed, with a mean error in a change of 0.92 eV, against a bar of 0.35 and 1.76 for predicting no change", "least_change_taken_as_resolved": "0.95 eV"}, "conduction offset": {"bar": "missed, with a mean error in a change of 0.70 eV, against a bar of 0.35 and 1.42 for predicting no change", "least_change_taken_as_resolved": "0.95 eV"}}}, "warnings": ["Under this face, AlInP₂'s ordered cell has planes with unlike shares of In and Al, where a random alloy's are alike. So its bare levels and the values belong to this ordering and ending, and needn't be the alloy's.", "AlInP₂ is a small ordered cell, which stands for a crystal whose mixed atoms are usually disordered. Its gap and band edges may differ from a random one's by a few tenths of an eV.", "Nothing tests how far the two crystals would react in time, or whether this interface could be grown. Other faces, endings or oxygen contents can give very different values."], "caution": "Some of these results are doubtful; see the notes after them.", "substrate": {"formula": "YCuS2", "space_group": "Pnma", "lattice_lengths_A": [13.398, 3.93, 6.229], "face": "(100)", "cells_in_the_ending": 1, "outer_planes_before_relaxing": "S, Y at 0.9 Å, CuS at 2.2 Å", "on_the_relaxed_bare_face": "each element's outermost atom lies at a depth of 0.0 Å for S, 1.0 Å for Y and 2.1 Å for Cu", "hse06_gap_eV": 2.65, "r2scan_rvv10_gap_without_spin_orbit_coupling_eV": 1.89, "spin_orbit_coupling_included": true, "bare_ionisation_energy_eV": 6.22, "bare_electron_affinity_eV": 3.57}, "film": {"formula": "AlInP2", "space_group": "P-4m2", "lattice_lengths_A": [4.0, 4.0, 5.688], "face": "(001)", "cells_in_the_ending": 2, "outer_planes_before_relaxing": "In, P₂ at 1.5 Å, Al₂ at 2.8 Å", "on_the_relaxed_bare_face": "each element's outermost atom lies at a depth of 0.0 Å for In, 0.3 Å for P and 1.7 Å for Al", "note": "The lattice lengths are the unstrained crystal's, and the bare levels the strained film's.", "hse06_gap_eV": 2.19, "r2scan_rvv10_gap_without_spin_orbit_coupling_eV": 1.84, "spin_orbit_coupling_included": true, "bare_ionisation_energy_eV": 5.37, "bare_electron_affinity_eV": 3.19}, "fit": "6 cells of AlInP₂(001) on 4 of YCuS₂(100), with [100] along [010], in 97.9 Å² and 192 atoms; the film is strained by +3.8% and −1.7% in the plane and −1.1% along its normal", "values": {"valence_offset_eV": 0.67, "conduction_offset_eV": 0.2, "work_of_separation_J_per_m2": 0.63, "shortest_distance_across_A": 2.64, "interface_dipole_eV": -0.18, "alignment": "staggered (type II), with the lower conduction edge in YCuS₂ and the higher valence edge in AlInP₂"}, "standard_errors": {}, "definitions": {"valence_offset_eV": "The film's valence edge less the substrate's.", "conduction_offset_eV": "The film's conduction edge less the substrate's.", "work_of_separation_J_per_m2": "The energy to part the interface into two relaxed slabs, with the film still strained.", "shortest_distance_across_A": "The shortest distance between an atom of the substrate and one of the film.", "interface_dipole_eV": "How far joining raises the film's levels against the substrate's, from where a common vacuum level puts them."}, "search": ["the learned potential PET-MAD, with D3's dispersion, relaxed 32 placings, and has a work of separation of 0.68 J/m² for this one", "YCuS₂ ends, before relaxing and in one cell of its face, in S, Y at 0.9 Å, CuS at 2.2 Å", "AlInP₂(001) is made neutral by a partly filled outer plane, and ends, before relaxing and in 2 cells of its face, in In, P₂ at 1.5 Å, Al₂ at 2.8 Å", "AlInP₂'s indices are on its ordered cell's axes, and its (001) is the (100) face of its parent zincblende"], "other_endings": [], "bonding": "shortest distance across 2.64 Å (In–S, the film's atom first); contacts within 1.17 times their covalent radii and 0.7 Å of both atoms' shortest: In–S 4.1 per nm² at 2.64–2.69 Å, P–Y 4.1 per nm² at 3.02–3.36 Å, In–Y 2.0 per nm² at 3.16–3.70 Å", "structure": {"cell_A": [[-7.86, 0.0, 0.0], [-3.93, -12.458, 0.0], [0.0, 0.0, 56.0]], "symbols": "S Y Cu S S Cu Y S S Y Cu S S Cu Y S S Y Cu S S Cu Y S S Y Cu S S Cu Y S S Y Cu S S Cu Y S S Y Cu S S Cu Y S S Y Cu S S Cu Y S S Y Cu S S Cu Y S S Y Cu S S Cu Y S S Y Cu S S Cu Y S S Y Cu S S Cu Y S S Y Cu S S Cu Y S In P P Al Al P P In In P P Al Al P P In In P P Al Al P P In In P P Al Al P P In In P P Al Al P P In In P P Al Al P P In In P P Al Al P P In In P P Al Al P P In In P P Al Al P P In In P P Al Al P P In In P P Al Al P P In In P P Al Al P P In", "substrate_atoms": 96, "positions_from_the_learned_potential_A": [[-4.91, -1.52, 7.5], [-6.87, -6.42, 8.56], [-4.9, -2.37, 9.6], [-4.91, -4.72, 9.71], [-6.88, -1.59, 10.82], [-6.88, -3.92, 10.83], [-4.91, -0.02, 12.04], [-6.88, -4.74, 12.97], [-4.91, -1.62, 14.2], [-6.88, -3.14, 15.14], [-4.91, -0.77, 16.32], [-4.91, -4.66, 16.42], [-6.88, -1.57, 17.45], [-6.88, -5.46, 17.56], [-4.91, -3.09, 18.73], [-6.88, -4.61, 19.67], [-4.91, -1.49, 20.9], [-6.89, -6.17, 21.82], [-4.92, -2.27, 23.08], [-4.91, -4.64, 23.05], [-6.91, -1.46, 24.29], [-6.83, -3.83, 24.21], [-8.84, -12.38, 25.49], [-6.78, -4.8, 26.27], [-0.98, -1.52, 7.5], [-2.94, -6.42, 8.56], [-0.97, -2.37, 9.6], [-8.84, -4.72, 9.71], [-2.95, -1.59, 10.82], [-2.95, -3.92, 10.83], [-0.98, -0.02, 12.04], [-2.95, -4.74, 12.97], [-0.98, -1.62, 14.2], [-2.95, -3.14, 15.14], [-0.98, -0.77, 16.32], [-8.84, -4.66, 16.42], [-2.95, -1.57, 17.45], [-2.95, -5.46, 17.56], [-0.98, -3.09, 18.73], [-2.95, -4.61, 19.67], [-0.98, -1.49, 20.9], [-2.93, -6.17, 21.82], [-0.99, -2.33, 23.05], [-8.84, -4.68, 23.2], [-2.91, -1.45, 24.29], [-3.0, -3.82, 24.21], [-4.92, -12.07, 25.49], [-3.05, -4.8, 26.27], [-4.91, -7.74, 7.5], [-2.94, -0.19, 8.56], [-4.9, -8.6, 9.6], [-4.91, -10.95, 9.71], [-6.88, -7.82, 10.82], [-6.88, -10.15, 10.83], [-4.91, -6.25, 12.04], [-6.88, -10.97, 12.97], [-4.91, -7.85, 14.2], [-6.88, -9.37, 15.14], [-4.91, -7.0, 16.32], [-4.91, -10.89, 16.42], [-6.88, -7.8, 17.45], [-6.88, -11.69, 17.56], [-4.91, -9.32, 18.73], [-6.88, -10.84, 19.67], [-4.91, -7.72, 20.9], [-6.88, -12.45, 21.83], [-4.92, -8.56, 22.99], [-4.91, -10.89, 23.03], [-6.93, -7.74, 24.09], [-6.9, -10.07, 23.96], [-4.91, -6.35, 25.21], [-6.96, -10.59, 26.13], [-8.84, -7.74, 7.5], [-6.87, -0.19, 8.56], [-8.83, -8.6, 9.6], [-8.84, -10.95, 9.71], [-2.95, -7.82, 10.82], [-10.81, -10.15, 10.83], [-8.84, -6.25, 12.04], [-10.81, -10.97, 12.97], [-8.84, -7.85, 14.2], [-10.81, -9.37, 15.14], [-8.84, -7.0, 16.32], [-8.84, -10.89, 16.42], [-2.95, -7.8, 17.45], [-10.81, -11.69, 17.56], [-8.84, -9.32, 18.73], [-10.81, -10.84, 19.67], [-8.84, -7.72, 20.9], [-10.81, -12.45, 21.83], [-8.84, -8.6, 22.97], [-8.84, -10.96, 23.03], [-2.89, -7.74, 24.09], [-10.8, -10.06, 23.96], [-8.84, -6.24, 25.57], [-10.73, -10.59, 26.13], [-4.91, -9.75, 48.5], [-10.44, -9.74, 48.16], [-7.25, -9.74, 48.15], [-6.88, -11.81, 46.86], [-10.81, -11.82, 46.85], [-8.84, -11.83, 45.51], [-8.84, -7.64, 45.51], [-4.92, -9.74, 44.04], [-8.85, -9.74, 44.04], [-10.81, -9.74, 42.45], [-6.88, -9.74, 42.45], [-6.88, -11.81, 41.22], [-10.81, -11.81, 41.22], [-8.84, -11.82, 39.89], [-8.84, -7.66, 39.89], [-4.92, -9.74, 38.41], [-8.85, -9.74, 38.41], [-10.81, -9.74, 36.83], [-6.88, -9.74, 36.83], [-6.88, -11.81, 35.59], [-10.81, -11.81, 35.59], [-8.84, -11.82, 34.27], [-8.84, -7.66, 34.27], [-4.91, -9.73, 32.71], [-8.85, -9.73, 32.73], [-10.8, -9.71, 31.08], [-6.89, -9.71, 31.08], [-6.91, -11.85, 29.93], [-10.78, -11.85, 29.93], [-8.84, -12.17, 28.59], [-8.85, -7.43, 28.37], [-8.85, -9.83, 27.83], [-4.91, -1.45, 48.5], [-2.58, -1.43, 48.16], [-7.25, -1.43, 48.15], [-6.88, -3.51, 46.86], [-2.95, -3.51, 46.85], [-8.84, -3.53, 45.51], [-4.91, -11.79, 45.51], [-4.92, -1.43, 44.04], [-0.99, -1.43, 44.04], [-2.95, -1.43, 42.45], [-6.88, -1.43, 42.45], [-6.88, -3.51, 41.22], [-2.95, -3.51, 41.22], [-8.84, -3.51, 39.89], [-4.91, -11.82, 39.89], [-4.92, -1.43, 38.41], [-0.99, -1.43, 38.41], [-2.95, -1.43, 36.83], [-6.88, -1.43, 36.83], [-6.88, -3.51, 35.59], [-2.95, -3.51, 35.59], [-8.84, -3.51, 34.27], [-4.91, -11.82, 34.27], [-4.91, -1.42, 32.8], [-0.98, -1.42, 32.88], [-2.89, -1.38, 31.3], [-6.93, -1.38, 31.3], [-6.84, -3.51, 30.17], [-2.99, -3.5, 30.17], [-8.85, -3.99, 28.9], [-4.91, -11.75, 28.53], [-0.99, -1.67, 28.53], [-8.84, -5.6, 48.5], [-6.51, -5.59, 48.16], [-3.32, -5.58, 48.15], [-2.95, -7.66, 46.86], [-6.88, -7.66, 46.85], [-4.91, -7.68, 45.51], [-4.91, -3.49, 45.51], [-8.85, -5.59, 44.04], [-4.92, -5.59, 44.04], [-6.88, -5.59, 42.45], [-2.95, -5.59, 42.45], [-2.95, -7.66, 41.22], [-6.88, -7.66, 41.22], [-4.91, -7.66, 39.89], [-4.91, -3.51, 39.89], [-8.85, -5.59, 38.41], [-4.92, -5.59, 38.41], [-6.88, -5.59, 36.83], [-2.95, -5.59, 36.83], [-2.95, -7.66, 35.59], [-6.88, -7.66, 35.59], [-4.91, -7.66, 34.27], [-4.91, -3.51, 34.27], [-8.85, -5.61, 32.76], [-4.92, -5.61, 32.81], [-6.85, -5.67, 31.22], [-2.98, -5.67, 31.21], [-2.98, -7.63, 29.75], [-6.85, -7.63, 29.75], [-4.91, -7.67, 28.3], [-4.92, -2.95, 28.93], [-4.91, -5.2, 28.15]], "relaxed_positions_A": [[-4.91, -1.52, 7.5], [-6.87, -6.42, 8.56], [-4.9, -2.37, 9.6], [-4.91, -4.72, 9.71], [-6.88, -1.59, 10.82], [-6.88, -3.92, 10.83], [-4.91, -0.02, 12.04], [-6.88, -4.74, 12.97], [-4.91, -1.62, 14.2], [-6.88, -3.14, 15.14], [-4.91, -0.77, 16.32], [-4.91, -4.66, 16.42], [-6.88, -1.57, 17.45], [-6.88, -5.46, 17.56], [-4.91, -3.09, 18.73], [-6.88, -4.61, 19.67], [-4.91, -1.49, 20.9], [-6.89, -6.17, 21.83], [-4.92, -2.26, 23.09], [-4.91, -4.63, 23.03], [-6.91, -1.44, 24.3], [-6.83, -3.81, 24.2], [-8.84, -12.36, 25.51], [-6.77, -4.77, 26.27], [-0.98, -1.52, 7.5], [-2.94, -6.42, 8.56], [-0.97, -2.37, 9.6], [-8.84, -4.72, 9.71], [-2.95, -1.59, 10.82], [-2.95, -3.92, 10.83], [-0.98, -0.02, 12.04], [-2.95, -4.74, 12.97], [-0.98, -1.62, 14.2], [-2.95, -3.14, 15.14], [-0.98, -0.77, 16.32], [-8.84, -4.66, 16.42], [-2.95, -1.57, 17.45], [-2.95, -5.46, 17.56], [-0.98, -3.09, 18.73], [-2.95, -4.61, 19.67], [-0.98, -1.49, 20.9], [-2.93, -6.17, 21.83], [-0.99, -2.32, 23.06], [-8.84, -4.66, 23.19], [-2.91, -1.44, 24.3], [-3.0, -3.81, 24.2], [-4.91, -12.05, 25.5], [-3.06, -4.77, 26.27], [-4.91, -7.74, 7.5], [-2.94, -0.19, 8.56], [-4.9, -8.6, 9.6], [-4.91, -10.95, 9.71], [-6.88, -7.82, 10.82], [-6.88, -10.15, 10.83], [-4.91, -6.25, 12.04], [-6.88, -10.97, 12.97], [-4.91, -7.85, 14.2], [-6.88, -9.37, 15.14], [-4.91, -7.0, 16.32], [-4.91, -10.89, 16.42], [-6.88, -7.8, 17.45], [-6.88, -11.69, 17.56], [-4.91, -9.32, 18.73], [-6.88, -10.84, 19.67], [-4.91, -7.72, 20.9], [-6.88, -12.45, 21.84], [-4.92, -8.55, 23.0], [-4.91, -10.87, 23.01], [-6.93, -7.74, 24.11], [-6.89, -10.06, 23.95], [-4.91, -6.33, 25.22], [-6.96, -10.57, 26.13], [-8.84, -7.74, 7.5], [-6.87, -0.19, 8.56], [-8.83, -8.6, 9.6], [-8.84, -10.95, 9.71], [-2.95, -7.82, 10.82], [-10.81, -10.15, 10.83], [-8.84, -6.25, 12.04], [-10.81, -10.97, 12.97], [-8.84, -7.85, 14.2], [-10.81, -9.37, 15.14], [-8.84, -7.0, 16.32], [-8.84, -10.89, 16.42], [-2.95, -7.8, 17.45], [-10.81, -11.69, 17.56], [-8.84, -9.32, 18.73], [-10.81, -10.84, 19.67], [-8.84, -7.72, 20.9], [-10.81, -12.45, 21.84], [-8.84, -8.58, 22.98], [-8.84, -10.94, 23.02], [-2.89, -7.74, 24.11], [-10.8, -10.05, 23.95], [-8.84, -6.22, 25.6], [-10.72, -10.57, 26.13], [-4.91, -9.75, 48.53], [-10.43, -9.73, 48.19], [-7.25, -9.73, 48.18], [-6.88, -11.81, 46.88], [-10.81, -11.81, 46.88], [-8.84, -11.83, 45.53], [-8.84, -7.64, 45.53], [-4.92, -9.73, 44.06], [-8.85, -9.73, 44.06], [-10.81, -9.73, 42.48], [-6.88, -9.73, 42.48], [-6.88, -11.81, 41.24], [-10.81, -11.81, 41.24], [-8.84, -11.81, 39.92], [-8.84, -7.66, 39.92], [-4.92, -9.73, 38.44], [-8.85, -9.73, 38.44], [-10.81, -9.73, 36.85], [-6.88, -9.73, 36.85], [-6.88, -11.81, 35.62], [-10.81, -11.81, 35.62], [-8.84, -11.81, 34.3], [-8.84, -7.66, 34.3], [-4.91, -9.73, 32.74], [-8.84, -9.72, 32.75], [-10.8, -9.71, 31.1], [-6.88, -9.71, 31.1], [-6.9, -11.84, 29.94], [-10.78, -11.84, 29.94], [-8.85, -12.17, 28.59], [-8.84, -7.42, 28.37], [-8.84, -9.81, 27.82], [-4.91, -1.44, 48.53], [-2.57, -1.43, 48.19], [-7.25, -1.43, 48.18], [-6.88, -3.5, 46.88], [-2.95, -3.51, 46.88], [-8.84, -3.52, 45.53], [-4.91, -11.79, 45.53], [-4.92, -1.43, 44.06], [-0.99, -1.43, 44.06], [-2.95, -1.43, 42.48], [-6.88, -1.43, 42.48], [-6.88, -3.5, 41.24], [-2.95, -3.5, 41.24], [-8.84, -3.51, 39.92], [-4.91, -11.81, 39.92], [-4.92, -1.43, 38.44], [-0.99, -1.43, 38.44], [-2.95, -1.43, 36.85], [-6.88, -1.43, 36.85], [-6.88, -3.5, 35.62], [-2.95, -3.5, 35.62], [-8.84, -3.51, 34.3], [-4.91, -11.81, 34.3], [-4.92, -1.42, 32.84], [-0.98, -1.41, 32.9], [-2.9, -1.36, 31.32], [-6.93, -1.36, 31.32], [-6.85, -3.51, 30.22], [-2.97, -3.51, 30.22], [-8.84, -3.98, 28.95], [-4.91, -11.73, 28.53], [-0.99, -1.66, 28.57], [-8.84, -5.59, 48.53], [-6.5, -5.58, 48.19], [-3.32, -5.58, 48.18], [-2.95, -7.65, 46.88], [-6.88, -7.66, 46.88], [-4.91, -7.68, 45.53], [-4.91, -3.48, 45.53], [-8.85, -5.58, 44.06], [-4.92, -5.58, 44.06], [-6.88, -5.58, 42.48], [-2.95, -5.58, 42.48], [-2.95, -7.66, 41.24], [-6.88, -7.66, 41.24], [-4.91, -7.66, 39.92], [-4.91, -3.51, 39.92], [-8.85, -5.58, 38.44], [-4.92, -5.58, 38.44], [-6.88, -5.58, 36.85], [-2.95, -5.58, 36.85], [-2.95, -7.66, 35.62], [-6.88, -7.66, 35.62], [-4.91, -7.66, 34.3], [-4.91, -3.51, 34.3], [-8.84, -5.61, 32.8], [-4.91, -5.61, 32.83], [-6.86, -5.68, 31.24], [-2.97, -5.68, 31.25], [-2.98, -7.63, 29.76], [-6.85, -7.63, 29.76], [-4.91, -7.68, 28.3], [-4.91, -2.97, 29.0], [-4.91, -5.2, 28.17]], "largest_force_eV_per_A": 0.051}, "notes_on_the_results": {"warnings": ["AlInP₂'s bare levels, and so the dipole, are those of its partly filled plane, and may be far from a real surface's. So may the line-up, where the crystals hardly bond.", "The joined cell has rearranged, moving an atom of In in AlInP₂ by 1.4 Å, and another search could end elsewhere."]}, "run_times": ["structure search with the learned potential PET-MAD and D3 (192 atoms): 303 s on 16 vCPUs (Intel Xeon).", "r²SCAN+rVV10 potentials and edges of a bulk crystal in our DFT code, 2 runs (4 to 16 atoms): 5 s each on 16 vCPUs (AMD EPYC).", "HSE06 band edges of a bulk crystal in our DFT code, 2 runs (4 to 16 atoms): 7 to 10 s each on 16 vCPUs (AMD EPYC).", "r²SCAN+rVV10 relaxation of a slab in our DFT code, 3 runs (96 to 192 atoms): 61 to 449 s each on 16 vCPUs (AMD EPYC).", "r²SCAN+rVV10 single point of a slab in our DFT code, 3 runs (96 to 192 atoms): 55 to 292 s each on 16 vCPUs (AMD EPYC, Intel Xeon)."]}